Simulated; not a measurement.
{"material": "Fm-3m BaF₂(111) on R-3m SrCN₂(01-12)", "family": "junctions of semiconductors and insulators", "design": {"substrate": "SrCN2", "film": "BaF2", "fit": 1}, "method": "One abrupt interface between two stoichiometric slabs in vacuum, at 0 K, with the film strained to the substrate. Indices are on the axes of each space group's standard setting. Each crystal was relaxed beforehand in r²SCAN+rVV10 in VASP. The learned potential PET-MAD ranked its faces and endings, and with D3 chose the arrangement, and but for magnetic metals and some other magnets set the film's thinning and inner displacements and each slab's far face, which DFT holds as they are. r²SCAN+rVV10 in our DFT code (PAW, 480 eV, dipole correction) relaxed up to 6 Å on each side of the interface, and the same atoms of each slab alone, for up to three pairs of endings. The values are those of the pair with the highest work of separation less the cost of its two cuts, which is the potential's less what the bare slabs gain in DFT. Band edges are those of the unstrained bulk crystals in HSE06, plus any spin–orbit shift from r²SCAN in VASP, lined up by the atoms' potentials in each slab's middle, and followed to the interface along any field there.", "check_against_measurements": {"summary": "The valence offsets were compared with published measurements on 103 pairs, whatever face was measured, and the conduction offsets on 40, many of them derived from measured gaps. They were 0.91 and 0.93 eV off (root mean square). Half of the valence offsets were within 0.38 eV, but 19 missed by over 1 eV, and the worst by 3.9 eV. Sorted afterwards, those with a face that is said to be made neutral by a partly filled plane, or with a warning of a field, did no better than predicting no change, and those with a gap of over 6 eV were about 1.2 eV off. The work and the dipole are unchecked. About a fifth of the library was added after this comparison: most of its magnets, ordered alloys and semimetals, every crystal of over 24 atoms, and those with Pr, Nd or a noble gas.", "properties": {"valence offset": {"bar": "missed, with a mean error in a change of 0.92 eV, against a bar of 0.35 and 1.76 for predicting no change", "least_change_taken_as_resolved": "0.95 eV"}, "conduction offset": {"bar": "missed, with a mean error in a change of 0.70 eV, against a bar of 0.35 and 1.42 for predicting no change", "least_change_taken_as_resolved": "0.95 eV"}}}, "known_limit": "Our DFT code often warns that a k-mesh, which is shifted off Γ, lacks the crystal's symmetry. For 107 bulk crystals with that warning, the HSE06 gaps were within 0.1 eV of VASP's. Its effect on the slabs is untested.", "warnings": ["Nothing tests how far the two crystals would react in time, or whether this interface could be grown. Other faces, endings or oxygen contents can give very different values."], "substrate": {"formula": "SrCN2", "space_group": "R-3m", "lattice_lengths_A": [3.952, 3.952, 15.122], "face": "(01-12)", "cells_in_the_ending": 1, "outer_planes_before_relaxing": "N, SrC at 0.5 Å, N at 1.0 Å", "on_the_relaxed_bare_face": "each element's outermost atom lies at a depth of 0.0 Å for N, 0.4 Å for C and 0.4 Å for Sr", "hse06_gap_eV": 4.41, "r2scan_rvv10_gap_without_spin_orbit_coupling_eV": 3.46, "spin_orbit_coupling_included": true, "bare_ionisation_energy_eV": 5.08, "bare_electron_affinity_eV": 0.68}, "film": {"formula": "BaF2", "space_group": "Fm-3m", "lattice_lengths_A": [6.155, 6.155, 6.155], "face": "(111)", "cells_in_the_ending": 1, "outer_planes_before_relaxing": "F, Ba at 0.9 Å, F at 1.8 Å", "on_the_relaxed_bare_face": "each element's outermost atom lies at a depth of 0.0 Å for F and 0.7 Å for Ba", "note": "The lattice lengths are the unstrained crystal's, and the bare levels the strained film's.", "hse06_gap_eV": 8.84, "r2scan_rvv10_gap_without_spin_orbit_coupling_eV": 7.31, "spin_orbit_coupling_included": true, "bare_ionisation_energy_eV": 8.74, "bare_electron_affinity_eV": -0.09}, "fit": "5 cells of BaF₂(111) on 4 of SrCN₂(01-12), with [1-21] along [2-1-10], in 87.5 Å² and 186 atoms; the film is strained by +4.9% and +1.7% in the plane and −2.6% along its normal", "values": {"valence_offset_eV": -3.91, "conduction_offset_eV": 0.52, "work_of_separation_J_per_m2": 0.68, "shortest_distance_across_A": 2.42, "interface_dipole_eV": -0.25, "alignment": "straddling (type I), with the lower conduction edge in SrCN₂ and the higher valence edge in SrCN₂"}, "standard_errors": {}, "definitions": {"valence_offset_eV": "The film's valence edge less the substrate's.", "conduction_offset_eV": "The film's conduction edge less the substrate's.", "work_of_separation_J_per_m2": "The energy to part the interface into two relaxed slabs, with the film still strained.", "shortest_distance_across_A": "The shortest distance between an atom of the substrate and one of the film.", "interface_dipole_eV": "How far joining raises the film's levels against the substrate's, from where a common vacuum level puts them."}, "search": ["the learned potential PET-MAD, with D3's dispersion, relaxed 32 placings, and has a work of separation of 0.72 J/m² for this one", "SrCN₂ ends, before relaxing and in one cell of its face, in N, SrC at 0.5 Å, N at 1.0 Å", "BaF₂ ends, before relaxing and in one cell of its face, in F, Ba at 0.9 Å, F at 1.8 Å"], "other_endings": [], "bonding": "shortest distance across 2.42 Å (F–Sr, the film's atom first); contacts within 1.17 times their covalent radii and 0.7 Å of both atoms' shortest: F–Sr 4.6 per nm² at 2.42–2.52 Å, Ba–N 4.6 per nm² at 2.85–3.31 Å, Ba–C 2.3 per nm² at 3.22–3.29 Å", "structure": {"cell_A": [[-7.904, 0.0, 0.0], [-3.952, -11.066, 0.0], [0.0, 0.0, 50.4]], "symbols": "N Sr C N N Sr C N N Sr C N N Sr C N N Sr C N N Sr C N N Sr C N N Sr C N N Sr C N N Sr C N N Sr C N N Sr C N N Sr C N N Sr C N N Sr C N N Sr C N N Sr C N N Sr C N N Sr C N N Sr C N N Sr C N N Sr C N N Sr C N N Sr C N F Ba F F Ba F F Ba F F Ba F F Ba F F Ba F F Ba F F Ba F F Ba F F Ba F F Ba F F Ba F F Ba F F Ba F F Ba F F Ba F F Ba F F Ba F F Ba F F Ba F F Ba F F Ba F F Ba F F Ba F F Ba F F Ba F F Ba F F Ba F F Ba F F Ba F", "substrate_atoms": 96, "positions_from_the_learned_potential_A": [[-3.95, -3.23, 6.63], [-5.93, -1.69, 7.03], [-7.9, -4.4, 6.99], [-7.9, -5.58, 7.37], [-5.93, -1.78, 9.59], [-7.9, -0.14, 10.03], [-5.93, -2.91, 10.07], [-5.93, -4.04, 10.55], [-3.95, -0.35, 12.66], [-5.93, -4.23, 13.17], [-7.9, -1.47, 13.17], [-7.9, -2.59, 13.68], [-5.93, -4.47, 15.78], [-7.9, -2.82, 16.29], [-5.93, -0.06, 16.29], [-5.93, -1.18, 16.8], [-3.94, -2.98, 18.92], [-5.94, -1.42, 19.48], [-7.92, -4.17, 19.4], [-7.93, -5.29, 19.88], [-6.04, -1.49, 22.32], [-7.95, -5.49, 22.5], [-6.03, -2.68, 22.65], [-6.0, -3.86, 22.96], [-7.9, -3.23, 6.63], [-1.97, -1.69, 7.03], [-3.95, -4.4, 6.99], [-3.95, -5.58, 7.37], [-1.98, -1.78, 9.59], [-3.95, -0.14, 10.03], [-1.98, -2.91, 10.07], [-1.98, -4.04, 10.55], [-7.9, -0.35, 12.66], [-1.98, -4.23, 13.17], [-3.95, -1.47, 13.17], [-3.95, -2.59, 13.68], [-1.98, -4.47, 15.78], [-3.95, -2.82, 16.29], [-1.98, -0.06, 16.29], [-1.98, -1.18, 16.8], [-7.9, -3.04, 18.91], [-1.94, -1.36, 19.42], [-3.95, -4.13, 19.35], [-3.97, -5.27, 19.79], [-1.82, -1.43, 22.03], [-3.96, -5.29, 22.42], [-1.86, -2.59, 22.44], [-1.94, -3.74, 22.86], [-3.95, -8.76, 6.63], [-5.93, -7.22, 7.03], [-7.9, -9.93, 6.99], [-3.95, -0.04, 7.37], [-5.93, -7.31, 9.59], [-7.9, -5.67, 10.03], [-5.93, -8.44, 10.07], [-5.93, -9.57, 10.55], [-3.95, -5.88, 12.66], [-5.93, -9.77, 13.17], [-7.9, -7.0, 13.17], [-7.9, -8.12, 13.68], [-5.93, -10.0, 15.78], [-7.9, -8.36, 16.29], [-5.93, -5.59, 16.29], [-5.93, -6.71, 16.8], [-3.97, -8.55, 18.87], [-5.94, -6.93, 19.41], [-7.92, -9.71, 19.39], [-7.92, -10.84, 19.87], [-5.88, -7.03, 22.01], [-7.87, -11.02, 22.48], [-5.97, -8.16, 22.48], [-6.05, -9.3, 22.94], [-7.9, -8.76, 6.63], [-9.88, -7.22, 7.03], [-3.95, -9.93, 6.99], [-7.9, -0.04, 7.37], [-9.88, -7.31, 9.59], [-3.95, -5.67, 10.03], [-9.88, -8.44, 10.07], [-9.88, -9.57, 10.55], [-7.9, -5.88, 12.66], [-9.88, -9.77, 13.17], [-3.95, -7.0, 13.17], [-3.95, -8.12, 13.68], [-9.88, -10.0, 15.78], [-3.95, -8.36, 16.29], [-9.88, -5.59, 16.29], [-9.88, -6.71, 16.8], [-7.92, -8.58, 18.91], [-9.9, -6.93, 19.41], [-3.93, -9.67, 19.37], [-3.91, -10.78, 19.88], [-9.99, -7.0, 22.04], [-3.93, -10.7, 22.5], [-9.82, -8.16, 22.43], [-9.68, -9.3, 22.85], [-6.28, -9.65, 43.77], [-3.65, -0.8, 43.04], [-8.92, -9.65, 42.21], [-3.63, -0.8, 40.44], [-8.92, -9.65, 39.6], [-6.29, -9.65, 38.75], [-8.91, -9.65, 36.95], [-6.28, -9.65, 36.12], [-3.66, -0.8, 35.29], [-6.27, -9.65, 33.49], [-3.65, -0.8, 32.66], [-8.93, -9.65, 31.83], [-3.64, -0.8, 30.02], [-8.92, -9.64, 29.21], [-6.3, -9.63, 28.37], [-8.88, -9.62, 26.51], [-6.28, -9.63, 25.75], [-3.7, -0.71, 24.78], [-6.28, -0.8, 43.77], [-7.6, -3.02, 43.04], [-1.02, -0.8, 42.21], [-7.59, -3.01, 40.44], [-1.02, -0.8, 39.6], [-6.29, -0.8, 38.75], [-1.0, -0.8, 36.95], [-6.28, -0.8, 36.12], [-7.61, -3.01, 35.29], [-6.27, -0.8, 33.49], [-7.6, -3.01, 32.66], [-1.02, -0.8, 31.83], [-7.59, -3.01, 30.02], [-1.03, -0.81, 29.2], [-6.28, -0.79, 28.34], [-1.14, -0.76, 26.57], [-6.24, -0.86, 25.78], [-7.63, -2.97, 25.41], [-6.28, -5.22, 43.77], [-7.6, -7.44, 43.04], [-8.92, -5.23, 42.21], [-7.59, -7.44, 40.44], [-8.92, -5.23, 39.6], [-6.29, -5.23, 38.75], [-8.91, -5.23, 36.95], [-6.28, -5.23, 36.12], [-7.61, -7.44, 35.29], [-6.27, -5.23, 33.49], [-7.6, -7.44, 32.66], [-8.93, -5.23, 31.83], [-7.59, -7.44, 30.02], [-8.94, -5.23, 29.18], [-6.28, -5.22, 28.37], [-9.03, -5.29, 26.57], [-6.26, -5.12, 25.79], [-7.82, -6.85, 24.56], [-2.32, -3.01, 43.77], [-3.65, -5.23, 43.04], [-4.97, -3.01, 42.21], [-3.63, -5.22, 40.44], [-4.97, -3.01, 39.6], [-2.34, -3.01, 38.75], [-4.95, -3.01, 36.95], [-2.33, -3.01, 36.12], [-3.66, -5.23, 35.29], [-2.32, -3.01, 33.49], [-3.65, -5.23, 32.66], [-4.97, -3.01, 31.83], [-3.64, -5.23, 30.02], [-4.95, -3.01, 29.23], [-2.34, -3.02, 28.35], [-4.85, -3.0, 26.58], [-2.3, -3.04, 25.69], [-3.74, -5.4, 24.83], [-10.23, -7.44, 43.77], [-3.65, -9.66, 43.04], [-4.97, -7.44, 42.21], [-3.63, -9.65, 40.44], [-4.97, -7.44, 39.6], [-10.24, -7.44, 38.75], [-4.95, -7.44, 36.95], [-10.23, -7.44, 36.12], [-3.66, -9.65, 35.29], [-10.22, -7.44, 33.49], [-3.65, -9.65, 32.66], [-4.97, -7.44, 31.83], [-3.64, -9.65, 30.02], [-4.96, -7.45, 29.2], [-10.27, -7.48, 28.26], [-4.99, -7.46, 26.5], [-10.24, -7.52, 25.61], [-3.76, -9.95, 24.88]], "relaxed_positions_A": [[-3.95, -3.23, 6.63], [-5.93, -1.69, 7.03], [-7.9, -4.4, 6.99], [-7.9, -5.58, 7.37], [-5.93, -1.78, 9.59], [-7.9, -0.14, 10.03], [-5.93, -2.91, 10.07], [-5.93, -4.04, 10.55], [-3.95, -0.35, 12.66], [-5.93, -4.23, 13.17], [-7.9, -1.47, 13.17], [-7.9, -2.59, 13.68], [-5.93, -4.47, 15.78], [-7.9, -2.82, 16.29], [-5.93, -0.06, 16.29], [-5.93, -1.18, 16.8], [-3.93, -2.98, 18.92], [-5.94, -1.43, 19.46], [-7.91, -4.18, 19.39], [-7.92, -5.31, 19.88], [-6.06, -1.5, 22.28], [-7.95, -5.53, 22.49], [-6.05, -2.69, 22.64], [-6.02, -3.86, 22.99], [-7.9, -3.23, 6.63], [-1.97, -1.69, 7.03], [-3.95, -4.4, 6.99], [-3.95, -5.58, 7.37], [-1.98, -1.78, 9.59], [-3.95, -0.14, 10.03], [-1.98, -2.91, 10.07], [-1.98, -4.04, 10.55], [-7.9, -0.35, 12.66], [-1.98, -4.23, 13.17], [-3.95, -1.47, 13.17], [-3.95, -2.59, 13.68], [-1.98, -4.47, 15.78], [-3.95, -2.82, 16.29], [-1.98, -0.06, 16.29], [-1.98, -1.18, 16.8], [-7.9, -3.05, 18.9], [-1.94, -1.37, 19.39], [-3.95, -4.14, 19.34], [-3.96, -5.29, 19.77], [-1.78, -1.44, 22.01], [-3.96, -5.27, 22.39], [-1.84, -2.61, 22.4], [-1.91, -3.76, 22.82], [-3.95, -8.76, 6.63], [-5.93, -7.22, 7.03], [-7.9, -9.93, 6.99], [-3.95, -0.04, 7.37], [-5.93, -7.31, 9.59], [-7.9, -5.67, 10.03], [-5.93, -8.44, 10.07], [-5.93, -9.57, 10.55], [-3.95, -5.88, 12.66], [-5.93, -9.77, 13.17], [-7.9, -7.0, 13.17], [-7.9, -8.12, 13.68], [-5.93, -10.0, 15.78], [-7.9, -8.36, 16.29], [-5.93, -5.59, 16.29], [-5.93, -6.71, 16.8], [-3.96, -8.54, 18.87], [-5.94, -6.93, 19.4], [-7.92, -9.72, 19.38], [-7.92, -10.86, 19.84], [-5.85, -7.02, 22.0], [-7.87, -11.07, 22.44], [-5.96, -8.17, 22.43], [-6.06, -9.32, 22.85], [-7.9, -8.76, 6.63], [-9.88, -7.22, 7.03], [-3.95, -9.93, 6.99], [-7.9, -0.04, 7.37], [-9.88, -7.31, 9.59], [-3.95, -5.67, 10.03], [-9.88, -8.44, 10.07], [-9.88, -9.57, 10.55], [-7.9, -5.88, 12.66], [-9.88, -9.77, 13.17], [-3.95, -7.0, 13.17], [-3.95, -8.12, 13.68], [-9.88, -10.0, 15.78], [-3.95, -8.36, 16.29], [-9.88, -5.59, 16.29], [-9.88, -6.71, 16.8], [-7.92, -8.59, 18.91], [-9.9, -6.93, 19.4], [-3.93, -9.67, 19.35], [-3.9, -10.8, 19.84], [-10.01, -7.02, 22.05], [-3.92, -10.69, 22.45], [-9.82, -8.19, 22.41], [-9.65, -9.33, 22.81], [-6.28, -9.66, 43.68], [-3.65, -0.81, 42.96], [-8.93, -9.66, 42.12], [-3.64, -0.81, 40.35], [-8.93, -9.66, 39.51], [-6.3, -9.66, 38.67], [-8.91, -9.66, 36.86], [-6.29, -9.66, 36.03], [-3.66, -0.81, 35.2], [-6.28, -9.66, 33.4], [-3.65, -0.81, 32.57], [-8.93, -9.66, 31.74], [-3.64, -0.81, 29.93], [-8.92, -9.65, 29.11], [-6.31, -9.63, 28.3], [-8.88, -9.63, 26.45], [-6.29, -9.61, 25.67], [-3.71, -0.74, 24.74], [-6.28, -0.81, 43.68], [-7.61, -3.02, 42.96], [-1.02, -0.81, 42.12], [-7.59, -3.02, 40.35], [-1.02, -0.81, 39.51], [-6.3, -0.81, 38.67], [-1.01, -0.81, 36.86], [-6.29, -0.81, 36.03], [-7.61, -3.02, 35.2], [-6.28, -0.81, 33.4], [-7.6, -3.02, 32.57], [-1.03, -0.81, 31.74], [-7.6, -3.02, 29.93], [-1.03, -0.82, 29.1], [-6.29, -0.8, 28.27], [-1.16, -0.74, 26.5], [-6.24, -0.87, 25.7], [-7.64, -2.98, 25.47], [-6.28, -5.23, 43.68], [-7.61, -7.45, 42.96], [-8.93, -5.24, 42.12], [-7.59, -7.45, 40.35], [-8.93, -5.24, 39.51], [-6.3, -5.23, 38.67], [-8.91, -5.24, 36.86], [-6.29, -5.24, 36.03], [-7.61, -7.45, 35.2], [-6.28, -5.24, 33.4], [-7.6, -7.45, 32.57], [-8.93, -5.23, 31.74], [-7.6, -7.45, 29.93], [-8.94, -5.24, 29.09], [-6.29, -5.23, 28.32], [-9.04, -5.31, 26.49], [-6.26, -5.13, 25.74], [-7.8, -6.91, 24.54], [-2.33, -3.02, 43.68], [-3.65, -5.24, 42.96], [-4.97, -3.02, 42.12], [-3.64, -5.23, 40.35], [-4.98, -3.02, 39.51], [-2.34, -3.02, 38.67], [-4.96, -3.02, 36.86], [-2.33, -3.02, 36.03], [-3.66, -5.23, 35.2], [-2.33, -3.02, 33.4], [-3.65, -5.24, 32.57], [-4.98, -3.02, 31.74], [-3.64, -5.24, 29.93], [-4.96, -3.02, 29.14], [-2.34, -3.03, 28.29], [-4.84, -3.0, 26.51], [-2.31, -3.04, 25.63], [-3.73, -5.39, 24.8], [-10.23, -7.45, 43.68], [-3.65, -9.66, 42.96], [-4.97, -7.45, 42.12], [-3.64, -9.66, 40.35], [-4.98, -7.45, 39.51], [-10.25, -7.45, 38.67], [-4.96, -7.45, 36.86], [-10.24, -7.45, 36.03], [-3.66, -9.66, 35.2], [-10.23, -7.45, 33.4], [-3.65, -9.66, 32.57], [-4.98, -7.45, 31.74], [-3.64, -9.66, 29.93], [-4.96, -7.46, 29.11], [-10.27, -7.49, 28.19], [-4.99, -7.47, 26.45], [-10.24, -7.54, 25.53], [-3.77, -9.93, 24.84]], "largest_force_eV_per_A": 0.072}, "run_times": ["structure search with the learned potential PET-MAD and D3 (186 atoms): 520 s on 16 vCPUs (AMD EPYC).", "r²SCAN+rVV10 potentials and edges of a bulk crystal in our DFT code, 2 runs (3 to 4 atoms): 8 to 10 s each on 16 vCPUs (AMD EPYC).", "HSE06 band edges of a bulk crystal in our DFT code, 2 runs (3 to 4 atoms): 6 s each on 16 vCPUs (AMD EPYC).", "r²SCAN+rVV10 relaxation of a slab in our DFT code, 3 runs (90 to 186 atoms): 24 to 546 s each on 16 vCPUs (Intel Xeon).", "r²SCAN+rVV10 single point of a slab in our DFT code, 3 runs (90 to 186 atoms): 23 to 192 s each on 16 vCPUs (AMD EPYC, Intel Xeon)."]}